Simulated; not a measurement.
{"formula": "Ba3Zn3In8", "space_group": "Immm", "property": "Bader charges", "method": {"name": "r²SCAN, with Bader's analysis of the density", "program": "our DFT code", "known_error": "In our tests on over 100 crystals, our DFT code's and VASP's mean charges of an element differed by 0.01 e in the median, and by about 0.3 e at most, in perchlorates, where our DFT code's match a calculation with all the electrons."}, "notes": ["Sites are numbered by element in the order of the structure's list, and are given only where an element's atoms differ by 0.05 e or more.", "A Bader charge is not an oxidation state: in a salt it's usually smaller, and in an alloy it also counts how the atoms share the space.", "Our own script averages the atoms' charges, and gives any maximum of the density on a bond between two like atoms of a non-metal or metalloid to those atoms.", "Electrons between the atoms, as in an electride, count as an atom's unless the density has a maximum there."], "values": {"mean_charges_e": {"Ba": 1.17, "Zn": -0.21, "In": -0.36}, "charges_of_unlike_sites_e": {"In1": -0.3, "In2": -0.42}, "mean_basin_volumes_Å3": {"Ba": 27.9, "Zn": 22.3, "In": 29.5}}, "structure": {"cell": {"a": 4.998, "b": 10.927, "c": 14.148}, "sites": [["Ba", "2a", 0, 0, 0], ["Ba", "4i", 0, 0, 0.3077], ["Zn", "2d", 0.5, 0, 0.5], ["Zn", "4h", 0, 0.1951, 0.5], ["In", "8l", 0, 0.2883, 0.1331], ["In", "8l", 0, 0.3607, 0.3444]], "relaxed_in": "r²SCAN", "starting_structure": "a guess, made by putting other elements into a known structure and scaling its cell"}, "ground_state": {"method": "r²SCAN", "program": "our DFT code", "energy_above_hull_meV_per_atom": 112, "magnetic_order": "none"}, "run_times": {"this_property": ["Our DFT code, r²SCAN single point with Bader charges (14 atoms, 288 k-points): 14 s on 16 vCPUs (AMD EPYC)."]}}